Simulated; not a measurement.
{"material": "Cmcm TiSi₂(001) on R3m InGaZnO₄(11-20)", "family": "metals on semiconductors and insulators", "design": {"substrate": "InGaZnO4", "film": "TiSi2 Cmcm", "fit": 1}, "method": "One abrupt interface between two stoichiometric slabs in vacuum, at 0 K, with the film strained to the substrate. Indices are on the axes of each space group's standard setting. Each crystal was relaxed beforehand in r²SCAN+rVV10 in VASP. The learned potential PET-MAD ranked its faces and endings, and with D3 chose the arrangement, and but for magnetic metals and some other magnets set the film's thinning and inner displacements and each slab's far face, which DFT holds as they are. r²SCAN+rVV10 in our DFT code (PAW, 480 eV, dipole correction) relaxed up to 6 Å on each side of the interface, and the same atoms of each slab alone, for up to three pairs of endings. The values are those of the pair with the highest work of separation less the cost of its two cuts, which is the potential's less what the bare slabs gain in DFT. Band edges are those of the unstrained bulk crystals in HSE06, plus any spin–orbit shift from r²SCAN in VASP, lined up by the atoms' potentials in each slab's middle, and followed to the interface along any field there.", "check_against_measurements": {"summary": "The barriers were compared with published measurements on 249 pairs, whatever face was measured and with a pair's two barriers related by its measured gap, and were 0.45 eV off for electrons and 0.53 for holes (root mean square), with the largest misses on wide gaps. Their differences between two substrates under one metal beat predicting none, though for electrons only narrowly without the gaps of over 5 eV, but those between two metals on one substrate didn't: they were 0.44 eV off against 0.38, though 70% of those measured at 0.2 eV or more had the right sign. The works were compared with those of 62 pairs, mostly from liquid drops on ceramics or glass and then raised by 28% (the median by which the solid metals' calculated surface energies exceed their liquids' measured surface tensions), and were 0.76 J/m² too high on average, most of all on nitrides, SiC and diamond, and their differences were worse than predicting none (1.04 against 0.54 J/m²). The dipole is unchecked. Where two metals' barriers were calculated to differ by 0.65 eV or more, the measured difference was typically a third of that, so a ranking of metals is the calculation's, and may not hold in real contacts. The 25 electron barriers that were calculated at 0.6 eV or less, with 1.5 eV or more for holes, were 0.5 eV too low on average. About a fifth of the library was added after this comparison: most of its magnets, ordered alloys and semimetals, every crystal of over 24 atoms, and those with Pr, Nd or a noble gas. Eleven electron barriers with those metals, seven of them Cr's, were then 0.77 eV off, or 0.43 without Cr on BN, which was 2.2 eV too low. Three more were stopped unfinished.", "properties": {"electron barrier": {"bar": "missed, with an error in a change of substrate of 0.63 eV, against a bar of 0.40 and 1.31 for predicting no change", "least_change_taken_as_resolved": "0.65 eV"}, "hole barrier": {"bar": "missed, with an error in a change of substrate of 0.80 eV, against a bar of 0.40 and 1.71 for predicting no change", "least_change_taken_as_resolved": "0.8 eV"}}, "failed": {"a barrier's change between two metals on one substrate": "an error of 0.44 eV, against a bar of 0.40 and 0.38 for predicting no change", "work of separation": "an error in a change of 1.04 J/m², against a bar of 0.45 and 0.54 for predicting no change"}}, "known_limit": "Against measurements of liquid metals on crystals with a gap, this method's works of separation did worse than predicting no change. They are those of ideal, clean faces, and can be many times the measured ones, above all on diamond, SiC and nitrides. Our DFT code often warns that a k-mesh, which is shifted off Γ, lacks the crystal's symmetry. For 107 bulk crystals with that warning, the HSE06 gaps were within 0.1 eV of VASP's. Its effect on the slabs is untested.", "warnings": ["InGaZnO₄ is a small ordered cell, which stands for a crystal whose mixed atoms are usually disordered. Its gap and band edges may differ from a random one's by a few tenths of an eV.", "Nothing tests how far the two crystals would react in time, or whether this interface could be grown. Other faces, endings or oxygen contents can give very different values."], "caution": "Some of these results are doubtful; see the notes after them.", "substrate": {"formula": "InGaZnO4", "space_group": "R3m", "lattice_lengths_A": [3.31, 3.31, 25.721], "face": "(11-20)", "cells_in_the_ending": 1, "outer_planes_before_relaxing": "InGaZnO₄, InGaZnO₄ at 1.7 Å", "on_the_relaxed_bare_face": "each element's outermost atom lies at a depth of 0.0 Å for O, 0.3 Å for In, 0.3 Å for Ga and 0.4 Å for Zn", "hse06_gap_eV": 2.99, "r2scan_rvv10_gap_without_spin_orbit_coupling_eV": 1.71, "spin_orbit_coupling_included": true, "bare_ionisation_energy_eV": 7.15, "bare_electron_affinity_eV": 4.16}, "film": {"formula": "TiSi2", "space_group": "Cmcm", "lattice_lengths_A": [3.522, 13.501, 3.563], "face": "(001)", "cells_in_the_ending": 1, "outer_planes_before_relaxing": "TiSi₂, TiSi₂ at 1.8 Å", "on_the_relaxed_bare_face": "each element's outermost atom lies at a depth of 0.0 Å for Si and 0.2 Å for Ti", "note": "The lattice lengths are the unstrained crystal's, and the bare levels the strained film's.", "bare_work_function_eV": 4.6}, "fit": "6 cells of TiSi₂(001) on 3 of InGaZnO₄(11-20), with [310] along [1-10-1], in 147.5 Å² and 357 atoms; the film is strained by +3.3% and +0.0% in the plane and −1.0% along its normal", "values": {"electron_barrier_eV": -0.12, "hole_barrier_eV": 3.1, "work_of_separation_J_per_m2": 1.6, "shortest_distance_across_A": 1.71, "interface_dipole_eV": 0.56}, "standard_errors": {"electron_barrier_eV": 0.2, "hole_barrier_eV": 0.2, "interface_dipole_eV": 0.2}, "definitions": {"electron_barrier_eV": "The substrate's conduction edge less the Fermi level.", "hole_barrier_eV": "The Fermi level less the substrate's valence edge.", "work_of_separation_J_per_m2": "The energy to part the interface into two relaxed slabs, with the film still strained.", "shortest_distance_across_A": "The shortest distance between an atom of the substrate and one of the film.", "interface_dipole_eV": "How far joining raises the film's levels against the substrate's, from where a common vacuum level puts them.", "standard_errors": "Rough allowances for tied endings, a field in a slab, charge in r²SCAN's bands or a semimetal's gap on the k-mesh. They aren't statistical, and leave out the method's own error."}, "search": ["the learned potential PET-MAD, with D3's dispersion, relaxed 32 placings, and has a work of separation of 1.88 J/m² for this one", "InGaZnO₄ ends, before relaxing and in one cell of its face, in InGaZnO₄, InGaZnO₄ at 1.7 Å", "TiSi₂ ends, before relaxing and in one cell of its face, in TiSi₂, TiSi₂ at 1.8 Å"], "other_endings": [], "bonding": "shortest distance across 1.71 Å (Si–O, the film's atom first); contacts within 1.17 times their covalent radii and 0.7 Å of both atoms' shortest: Si–O 3.4 per nm² at 1.71–1.83 Å, Ti–O 3.4 per nm² at 1.91–2.24 Å, Si–Ga 1.4 per nm² at 2.37–2.38 Å, Si–Zn 1.4 per nm² at 2.43–2.58 Å, Si–In 2.7 per nm² at 2.67–2.89 Å, Ti–Zn 1.4 per nm² at 2.79–2.82 Å, Ti–In 0.7 per nm² at 2.87 Å", "structure": {"cell_A": [[1.911, 8.574, 0.0], [-17.199, 0.0, 0.0], [0.0, 0.0, 43.2]], "symbols": "Zn In Ga O O O O Zn In Ga O O O O Zn In Ga O O O O Zn In Ga O O O O Zn In Ga O O O O Zn In Ga O O O O Zn In Ga O O O O Zn In Ga O O O O Zn In Ga O O O O Zn In Ga O O O O Zn In Ga O O O O Zn In Ga O O O O Zn In Ga O O O O Zn In Ga O O O O Zn In Ga O O O O Zn In Ga O O O O Zn In Ga O O O O Zn In Ga O O O O Zn In Ga O O O O Zn In Ga O O O O Zn In Ga O O O O Zn In Ga O O O O Zn In Ga O O O O Zn In Ga O O O O Zn In Ga O O O O Zn In Ga O O O O Zn In Ga O O O O Zn In Ga O O O O Zn In Ga O O O O Zn In Ga O O O O Zn In Ga O O O O Zn In Ga O O O O Zn In Ga O O O O Ti Si Si Ti Si Si Ti Si Si Ti Si Si Ti Si Si Ti Si Si Ti Si Si Ti Si Si Ti Si Si Ti Si Si Ti Si Si Ti Si Si Ti Si Si Ti Si Si Ti Si Si Ti Si Si Ti Si Si Ti Si Si Ti Si Si Ti Si Si Ti Si Si Ti Si Si Ti Si Si Ti Si Si Ti Si Si Ti Si Si Ti Si Si Ti Si Si Ti Si Si Ti Si Si Ti Si Si Ti Si Si Ti Si Si Ti Si Si Ti Si Si Ti Si Si Ti Si Si Ti Si Si Ti Si Si Ti Si Si Ti Si Si Ti Si Si", "substrate_atoms": 231, "positions_from_the_learned_potential_A": [[-5.37, 0.28, 7.33], [-9.53, 3.44, 7.22], [-7.84, 6.02, 7.23], [-9.68, 5.73, 7.11], [-7.63, 7.83, 6.99], [-7.58, 4.18, 6.96], [-5.42, 2.14, 7.07], [-6.64, 8.57, 8.62], [-6.66, 3.05, 8.63], [-4.81, 6.09, 8.72], [-6.7, 6.1, 8.78], [-4.71, 8.07, 8.6], [-10.59, 4.14, 8.95], [-8.55, 2.0, 8.63], [-3.8, 8.55, 10.38], [-9.55, 2.96, 10.39], [-7.65, 6.05, 10.39], [-9.55, 6.18, 10.37], [-7.6, 8.07, 10.33], [-7.68, 4.1, 10.36], [-5.75, 1.94, 10.36], [-8.6, 0.01, 12.02], [-6.69, 3.03, 12.02], [-4.78, 6.06, 12.02], [-6.69, 6.07, 12.02], [-4.78, 8.02, 12.02], [-10.51, 4.11, 12.02], [-8.6, 1.97, 12.02], [-5.73, 0.01, 13.67], [-9.55, 3.03, 13.67], [-7.64, 6.06, 13.67], [-9.55, 6.07, 13.67], [-7.64, 8.02, 13.67], [-7.64, 4.11, 13.67], [-5.73, 1.97, 13.67], [-8.6, 0.01, 15.33], [-6.69, 3.03, 15.33], [-4.78, 6.06, 15.33], [-6.69, 6.07, 15.33], [-4.78, 8.02, 15.33], [-10.51, 4.11, 15.33], [-8.6, 1.97, 15.33], [-5.73, 0.01, 16.98], [-9.55, 3.03, 16.98], [-7.64, 6.06, 16.98], [-9.55, 6.07, 16.98], [-7.64, 8.02, 16.98], [-7.64, 4.11, 16.98], [-5.73, 1.97, 16.98], [-8.6, 0.01, 18.64], [-6.69, 3.03, 18.64], [-4.78, 6.06, 18.64], [-6.69, 6.07, 18.64], [-4.78, 8.02, 18.64], [-10.51, 4.11, 18.64], [-8.6, 1.97, 18.64], [-5.73, 0.05, 20.22], [-9.56, 3.04, 20.27], [-7.63, 6.02, 20.27], [-9.53, 5.99, 20.26], [-7.59, 8.0, 20.36], [-7.63, 4.06, 20.34], [-5.68, 2.01, 20.39], [-6.64, 8.57, 22.01], [-6.71, 3.01, 22.01], [-4.73, 6.04, 21.98], [-6.63, 5.93, 21.9], [-4.76, 8.01, 21.89], [-10.55, 4.01, 21.97], [-8.59, 1.96, 21.97], [-3.54, 8.48, 23.32], [-9.6, 2.92, 23.63], [-7.66, 5.91, 23.46], [-9.46, 6.09, 23.34], [-7.37, 7.81, 23.76], [-7.66, 3.95, 23.83], [-5.98, 1.73, 23.84], [-16.83, 0.28, 7.33], [-3.8, 3.44, 7.22], [-2.1, 6.02, 7.23], [-3.95, 5.73, 7.11], [-1.9, 7.83, 6.99], [-1.84, 4.18, 6.96], [0.31, 2.14, 7.07], [-0.9, 8.57, 8.62], [-0.93, 3.05, 8.63], [0.92, 6.09, 8.72], [-0.96, 6.1, 8.78], [1.03, 8.07, 8.6], [-4.85, 4.14, 8.95], [-2.82, 2.0, 8.63], [-15.27, 8.55, 10.38], [-3.82, 2.96, 10.39], [-1.92, 6.05, 10.39], [-3.82, 6.18, 10.37], [-1.86, 8.07, 10.33], [-1.95, 4.1, 10.36], [-0.02, 1.94, 10.36], [-2.87, 0.01, 12.02], [-0.96, 3.03, 12.02], [0.96, 6.06, 12.02], [-0.96, 6.07, 12.02], [0.96, 8.02, 12.02], [-4.78, 4.11, 12.02], [-2.87, 1.97, 12.02], [-0.0, 0.01, 13.67], [-3.82, 3.03, 13.67], [-1.91, 6.06, 13.67], [-3.82, 6.07, 13.67], [-1.91, 8.02, 13.67], [-1.91, 4.11, 13.67], [0.0, 1.97, 13.67], [-2.87, 0.01, 15.33], [-0.96, 3.03, 15.33], [0.96, 6.06, 15.33], [-0.96, 6.07, 15.33], [0.96, 8.02, 15.33], [-4.78, 4.11, 15.33], [-2.87, 1.97, 15.33], [-0.0, 0.01, 16.98], [-3.82, 3.03, 16.98], [-1.91, 6.06, 16.98], [-3.82, 6.07, 16.98], [-1.91, 8.02, 16.98], [-1.91, 4.11, 16.98], [0.0, 1.97, 16.98], [-2.87, 0.01, 18.64], [-0.96, 3.03, 18.64], [0.96, 6.06, 18.64], [-0.96, 6.07, 18.64], [0.96, 8.02, 18.64], [-4.78, 4.11, 18.64], [-2.87, 1.97, 18.64], [-17.15, 0.09, 20.16], [-3.79, 3.14, 20.26], [-1.9, 6.09, 20.3], [-3.82, 5.99, 20.32], [-1.92, 8.05, 20.34], [-1.84, 4.16, 20.34], [0.05, 2.04, 20.34], [-2.79, 0.11, 21.91], [-0.88, 3.1, 21.98], [0.97, 6.06, 21.94], [-0.95, 6.17, 21.99], [0.94, 8.06, 21.74], [-4.78, 4.07, 22.11], [-2.75, 2.1, 21.85], [-15.07, 8.46, 23.16], [-3.84, 2.78, 23.54], [-1.66, 6.04, 23.71], [-3.58, 6.4, 23.55], [-3.56, 0.41, 23.77], [-1.61, 4.17, 23.81], [-0.0, 1.81, 23.65], [-11.1, 0.28, 7.33], [-15.26, 3.44, 7.22], [-13.57, 6.02, 7.23], [-15.42, 5.73, 7.11], [-13.36, 7.83, 6.99], [-13.31, 4.18, 6.96], [-11.15, 2.14, 7.07], [-12.37, 8.57, 8.62], [-12.4, 3.05, 8.63], [-10.54, 6.09, 8.72], [-12.43, 6.1, 8.78], [-10.44, 8.07, 8.6], [0.88, 4.14, 8.95], [-14.29, 2.0, 8.63], [-9.53, 8.55, 10.38], [-15.29, 2.96, 10.39], [-13.38, 6.05, 10.39], [-15.28, 6.18, 10.37], [-13.33, 8.07, 10.33], [-13.41, 4.1, 10.36], [-11.49, 1.94, 10.36], [-14.33, 0.01, 12.02], [-12.42, 3.03, 12.02], [-10.51, 6.06, 12.02], [-12.42, 6.07, 12.02], [-10.51, 8.02, 12.02], [-16.24, 4.11, 12.02], [-14.33, 1.97, 12.02], [-11.47, 0.01, 13.67], [-15.29, 3.03, 13.67], [-13.38, 6.06, 13.67], [-15.29, 6.07, 13.67], [-13.38, 8.02, 13.67], [-13.38, 4.11, 13.67], [-11.47, 1.97, 13.67], [-14.33, 0.01, 15.33], [-12.42, 3.03, 15.33], [-10.51, 6.06, 15.33], [-12.42, 6.07, 15.33], [-10.51, 8.02, 15.33], [-16.24, 4.11, 15.33], [-14.33, 1.97, 15.33], [-11.47, 0.01, 16.98], [-15.29, 3.03, 16.98], [-13.38, 6.06, 16.98], [-15.29, 6.07, 16.98], [-13.38, 8.02, 16.98], [-13.38, 4.11, 16.98], [-11.47, 1.97, 16.98], [-14.33, 0.01, 18.64], [-12.42, 3.03, 18.64], [-10.51, 6.06, 18.64], [-12.42, 6.07, 18.64], [-10.51, 8.02, 18.64], [-16.24, 4.11, 18.64], [-14.33, 1.97, 18.64], [-9.49, 8.57, 20.22], [-15.25, 3.13, 20.27], [-13.38, 6.04, 20.27], [-15.28, 5.98, 20.3], [-13.4, 8.02, 20.28], [-13.31, 4.1, 20.33], [-11.44, 1.95, 20.3], [-14.19, 0.05, 21.76], [-12.39, 2.94, 21.98], [-10.54, 5.98, 21.87], [-12.45, 6.1, 21.94], [-10.47, 7.99, 21.82], [-16.2, 4.12, 22.07], [-14.31, 2.02, 21.89], [-9.48, 8.22, 23.48], [-15.25, 2.82, 23.64], [-13.33, 5.92, 23.59], [-15.23, 6.42, 23.51], [-13.15, 8.56, 23.52], [-13.33, 4.06, 23.64], [-11.42, 1.64, 23.57], [-2.67, 1.3, 36.03], [-4.51, 6.8, 36.24], [-5.33, 1.49, 36.06], [-6.92, 0.18, 34.38], [-3.35, 3.08, 34.32], [-4.24, 0.03, 34.39], [-2.7, 1.28, 32.56], [-4.32, 6.99, 32.6], [-5.36, 1.46, 32.59], [-6.9, 0.2, 30.85], [-3.35, 3.09, 30.85], [-4.24, 0.02, 30.85], [-2.71, 1.22, 29.11], [-4.3, 6.99, 29.1], [-5.39, 1.44, 29.06], [-6.94, 0.18, 27.31], [-3.34, 2.96, 27.41], [-2.41, 8.52, 27.29], [-2.86, 1.09, 25.59], [-4.34, 6.62, 25.31], [-5.62, 1.64, 25.54], [-4.9, 4.16, 36.03], [-8.65, 1.08, 36.24], [-7.56, 4.35, 36.06], [-9.14, 3.04, 34.38], [-5.58, 5.94, 34.32], [-6.47, 2.89, 34.39], [-4.93, 4.14, 32.56], [-8.46, 1.27, 32.6], [-7.59, 4.31, 32.59], [-9.13, 3.06, 30.85], [-5.58, 5.95, 30.85], [-6.47, 2.88, 30.85], [-4.92, 4.13, 29.13], [-8.5, 1.27, 29.09], [-7.6, 4.38, 29.07], [-9.14, 3.14, 27.4], [-5.54, 5.97, 27.41], [-6.52, 2.93, 27.35], [-4.81, 4.15, 25.86], [-8.57, 1.32, 25.62], [-7.37, 4.49, 25.52], [-11.27, 1.3, 36.03], [-13.11, 6.8, 36.24], [-13.93, 1.49, 36.06], [-15.51, 0.18, 34.38], [-11.95, 3.08, 34.32], [-12.84, 0.03, 34.39], [-11.3, 1.28, 32.56], [-12.92, 6.99, 32.6], [-13.96, 1.46, 32.59], [-15.5, 0.2, 30.85], [-11.95, 3.09, 30.85], [-12.84, 0.02, 30.85], [-11.29, 1.3, 29.16], [-12.97, 6.98, 29.09], [-13.98, 1.48, 29.16], [-15.58, 0.24, 27.33], [-11.89, 3.11, 27.44], [-12.81, 0.1, 27.5], [-11.38, 1.44, 25.58], [-12.83, 7.77, 25.0], [-13.95, 1.48, 25.82], [-7.13, 7.02, 36.03], [-10.88, 3.94, 36.24], [-9.79, 7.21, 36.06], [-11.37, 5.9, 34.38], [-9.72, 0.22, 34.32], [-8.7, 5.75, 34.39], [-7.16, 6.99, 32.56], [-10.69, 4.13, 32.6], [-9.82, 7.17, 32.59], [-11.36, 5.91, 30.85], [-9.72, 0.24, 30.85], [-8.7, 5.73, 30.85], [-7.15, 7.04, 29.11], [-10.65, 4.16, 29.15], [-9.78, 7.17, 29.12], [-11.33, 5.93, 27.44], [-9.79, 0.27, 27.32], [-8.7, 5.86, 27.16], [-6.89, 7.15, 25.59], [-10.86, 4.19, 25.62], [-10.4, 7.42, 25.59], [-13.5, 4.16, 36.03], [-0.05, 1.08, 36.24], [-16.16, 4.35, 36.06], [-0.55, 3.04, 34.38], [-14.18, 5.94, 34.32], [-15.07, 2.89, 34.39], [-13.53, 4.14, 32.56], [0.14, 1.27, 32.6], [-16.19, 4.31, 32.59], [-0.53, 3.06, 30.85], [-14.18, 5.95, 30.85], [-15.07, 2.88, 30.85], [-13.53, 4.16, 29.13], [0.08, 1.23, 29.09], [-16.18, 4.31, 29.14], [-0.55, 2.97, 27.33], [-13.97, 6.05, 27.17], [-15.09, 2.9, 27.43], [-13.47, 4.0, 25.67], [-0.31, 1.21, 25.28], [-16.13, 4.27, 25.76], [1.47, 7.02, 36.03], [-2.28, 3.94, 36.24], [-1.19, 7.21, 36.06], [-2.77, 5.9, 34.38], [-1.12, 0.22, 34.32], [-0.1, 5.75, 34.39], [1.44, 6.99, 32.56], [-2.09, 4.13, 32.6], [-1.22, 7.17, 32.59], [-2.76, 5.91, 30.85], [-1.12, 0.24, 30.85], [-0.1, 5.73, 30.85], [1.46, 6.97, 29.1], [-2.09, 4.08, 29.09], [-1.25, 7.15, 29.07], [-2.77, 5.78, 27.32], [-1.13, 0.18, 27.34], [-0.06, 5.7, 27.35], [1.51, 6.95, 25.58], [-2.07, 3.71, 25.41], [-1.11, 7.07, 25.73]], "relaxed_positions_A": [[-5.37, 0.28, 7.33], [-9.53, 3.44, 7.22], [-7.84, 6.02, 7.23], [-9.68, 5.73, 7.11], [-7.63, 7.83, 6.99], [-7.58, 4.18, 6.96], [-5.42, 2.14, 7.07], [-6.64, 8.57, 8.62], [-6.66, 3.05, 8.63], [-4.81, 6.09, 8.72], [-6.7, 6.1, 8.78], [-4.71, 8.07, 8.6], [-10.59, 4.14, 8.95], [-8.55, 2.0, 8.63], [-3.8, 8.55, 10.38], [-9.55, 2.96, 10.39], [-7.65, 6.05, 10.39], [-9.55, 6.18, 10.37], [-7.6, 8.07, 10.33], [-7.68, 4.1, 10.36], [-5.75, 1.94, 10.36], [-8.6, 0.01, 12.02], [-6.69, 3.03, 12.02], [-4.78, 6.06, 12.02], [-6.69, 6.07, 12.02], [-4.78, 8.02, 12.02], [-10.51, 4.11, 12.02], [-8.6, 1.97, 12.02], [-5.73, 0.01, 13.67], [-9.55, 3.03, 13.67], [-7.64, 6.06, 13.67], [-9.55, 6.07, 13.67], [-7.64, 8.02, 13.67], [-7.64, 4.11, 13.67], [-5.73, 1.97, 13.67], [-8.6, 0.01, 15.33], [-6.69, 3.03, 15.33], [-4.78, 6.06, 15.33], [-6.69, 6.07, 15.33], [-4.78, 8.02, 15.33], [-10.51, 4.11, 15.33], [-8.6, 1.97, 15.33], [-5.73, 0.01, 16.98], [-9.55, 3.03, 16.98], [-7.64, 6.06, 16.98], [-9.55, 6.07, 16.98], [-7.64, 8.02, 16.98], [-7.64, 4.11, 16.98], [-5.73, 1.97, 16.98], [-8.6, 0.01, 18.64], [-6.69, 3.03, 18.64], [-4.78, 6.06, 18.64], [-6.69, 6.07, 18.64], [-4.78, 8.02, 18.64], [-10.51, 4.11, 18.64], [-8.6, 1.97, 18.64], [-5.72, 0.02, 20.28], [-9.57, 3.02, 20.28], [-7.64, 6.03, 20.26], [-9.53, 6.01, 20.24], [-7.62, 8.0, 20.36], [-7.66, 4.06, 20.31], [-5.69, 1.99, 20.31], [-6.64, 8.57, 22.02], [-6.71, 2.98, 21.95], [-4.67, 6.03, 21.9], [-6.58, 5.93, 21.82], [-4.8, 8.01, 21.88], [-10.55, 4.04, 21.96], [-8.62, 1.96, 21.95], [-3.7, 8.26, 23.57], [-9.64, 2.92, 23.61], [-7.62, 5.93, 23.36], [-9.39, 6.24, 23.22], [-7.15, 7.69, 23.83], [-7.71, 4.08, 23.73], [-5.96, 1.67, 23.57], [-16.83, 0.28, 7.33], [-3.8, 3.44, 7.22], [-2.1, 6.02, 7.23], [-3.95, 5.73, 7.11], [-1.9, 7.83, 6.99], [-1.84, 4.18, 6.96], [0.31, 2.14, 7.07], [-0.9, 8.57, 8.62], [-0.93, 3.05, 8.63], [0.92, 6.09, 8.72], [-0.96, 6.1, 8.78], [1.03, 8.07, 8.6], [-4.85, 4.14, 8.95], [-2.82, 2.0, 8.63], [-15.27, 8.55, 10.38], [-3.82, 2.96, 10.39], [-1.92, 6.05, 10.39], [-3.82, 6.18, 10.37], [-1.86, 8.07, 10.33], [-1.95, 4.1, 10.36], [-0.02, 1.94, 10.36], [-2.87, 0.01, 12.02], [-0.96, 3.03, 12.02], [0.96, 6.06, 12.02], [-0.96, 6.07, 12.02], [0.96, 8.02, 12.02], [-4.78, 4.11, 12.02], [-2.87, 1.97, 12.02], [0.0, 0.01, 13.67], [-3.82, 3.03, 13.67], [-1.91, 6.06, 13.67], [-3.82, 6.07, 13.67], [-1.91, 8.02, 13.67], [-1.91, 4.11, 13.67], [0.0, 1.97, 13.67], [-2.87, 0.01, 15.33], [-0.96, 3.03, 15.33], [0.96, 6.06, 15.33], [-0.96, 6.07, 15.33], [0.96, 8.02, 15.33], [-4.78, 4.11, 15.33], [-2.87, 1.97, 15.33], [0.0, 0.01, 16.98], [-3.82, 3.03, 16.98], [-1.91, 6.06, 16.98], [-3.82, 6.07, 16.98], [-1.91, 8.02, 16.98], [-1.91, 4.11, 16.98], [0.0, 1.97, 16.98], [-2.87, 0.01, 18.64], [-0.96, 3.03, 18.64], [0.96, 6.06, 18.64], [-0.96, 6.07, 18.64], [0.96, 8.02, 18.64], [-4.78, 4.11, 18.64], [-2.87, 1.97, 18.64], [-17.19, 0.1, 20.21], [-3.79, 3.11, 20.29], [-1.87, 6.09, 20.34], [-3.78, 6.0, 20.23], [-1.88, 8.05, 20.38], [-1.84, 4.14, 20.34], [0.04, 2.04, 20.34], [-2.81, 0.12, 22.0], [-0.87, 3.11, 22.02], [1.05, 6.06, 21.96], [-0.82, 6.08, 21.96], [0.94, 8.07, 21.8], [-4.78, 4.04, 22.05], [-2.76, 2.11, 21.9], [-15.16, 8.45, 23.31], [-3.88, 2.8, 23.59], [-1.59, 6.01, 23.68], [-3.27, 6.36, 23.06], [-3.53, 0.48, 23.9], [-1.58, 4.13, 23.89], [0.05, 1.85, 23.68], [-11.1, 0.28, 7.33], [-15.26, 3.44, 7.22], [-13.57, 6.02, 7.23], [-15.42, 5.73, 7.11], [-13.36, 7.83, 6.99], [-13.31, 4.18, 6.96], [-11.15, 2.14, 7.07], [-12.37, 8.57, 8.62], [-12.4, 3.05, 8.63], [-10.54, 6.09, 8.72], [-12.43, 6.1, 8.78], [-10.44, 8.07, 8.6], [0.88, 4.14, 8.95], [-14.29, 2.0, 8.63], [-9.53, 8.55, 10.38], [-15.29, 2.96, 10.39], [-13.38, 6.05, 10.39], [-15.28, 6.18, 10.37], [-13.33, 8.07, 10.33], [-13.41, 4.1, 10.36], [-11.49, 1.94, 10.36], [-14.33, 0.01, 12.02], [-12.42, 3.03, 12.02], [-10.51, 6.06, 12.02], [-12.42, 6.07, 12.02], [-10.51, 8.02, 12.02], [-16.24, 4.11, 12.02], [-14.33, 1.97, 12.02], [-11.47, 0.01, 13.67], [-15.29, 3.03, 13.67], [-13.38, 6.06, 13.67], [-15.29, 6.07, 13.67], [-13.38, 8.02, 13.67], [-13.38, 4.11, 13.67], [-11.47, 1.97, 13.67], [-14.33, 0.01, 15.33], [-12.42, 3.03, 15.33], [-10.51, 6.06, 15.33], [-12.42, 6.07, 15.33], [-10.51, 8.02, 15.33], [-16.24, 4.11, 15.33], [-14.33, 1.97, 15.33], [-11.47, 0.01, 16.98], [-15.29, 3.03, 16.98], [-13.38, 6.06, 16.98], [-15.29, 6.07, 16.98], [-13.38, 8.02, 16.98], [-13.38, 4.11, 16.98], [-11.47, 1.97, 16.98], [-14.33, 0.01, 18.64], [-12.42, 3.03, 18.64], [-10.51, 6.06, 18.64], [-12.42, 6.07, 18.64], [-10.51, 8.02, 18.64], [-16.24, 4.11, 18.64], [-14.33, 1.97, 18.64], [-9.5, 8.59, 20.24], [-15.25, 3.12, 20.3], [-13.38, 6.03, 20.28], [-15.28, 5.99, 20.28], [-13.43, 8.01, 20.26], [-13.32, 4.09, 20.32], [-11.46, 1.96, 20.28], [-14.29, 0.06, 21.78], [-12.38, 2.92, 22.01], [-10.56, 6.0, 21.83], [-12.46, 6.1, 21.94], [-10.58, 8.01, 21.76], [-16.15, 4.09, 22.08], [-14.3, 2.02, 21.91], [-9.72, 8.24, 23.51], [-15.2, 2.87, 23.67], [-13.26, 5.95, 23.66], [-15.17, 6.4, 23.55], [-13.17, 8.51, 23.56], [-13.27, 4.07, 23.68], [-11.4, 1.61, 23.54], [-2.59, 1.32, 36.15], [-4.43, 6.82, 36.36], [-5.26, 1.52, 36.18], [-6.84, 0.21, 34.5], [-3.27, 3.1, 34.45], [-4.16, 0.06, 34.51], [-2.63, 1.3, 32.68], [-4.24, 7.01, 32.72], [-5.29, 1.48, 32.71], [-6.83, 0.22, 30.97], [-3.27, 3.12, 30.97], [-4.16, 0.04, 30.97], [-2.61, 1.26, 29.2], [-4.23, 7.01, 29.21], [-5.26, 1.46, 29.17], [-6.85, 0.27, 27.4], [-3.32, 2.98, 27.44], [-2.33, 8.55, 27.36], [-2.78, 1.04, 25.6], [-4.35, 6.84, 25.61], [-6.11, 2.06, 25.25], [-4.82, 4.18, 36.15], [-8.57, 1.1, 36.36], [-7.49, 4.38, 36.18], [-9.07, 3.06, 34.5], [-5.5, 5.96, 34.45], [-6.39, 2.91, 34.51], [-4.86, 4.16, 32.68], [-8.38, 1.29, 32.72], [-7.52, 4.34, 32.71], [-9.06, 3.08, 30.97], [-5.5, 5.98, 30.97], [-6.39, 2.9, 30.97], [-4.82, 4.18, 29.23], [-8.4, 1.3, 29.22], [-7.51, 4.41, 29.19], [-9.07, 3.17, 27.52], [-5.49, 6.05, 27.49], [-6.4, 2.96, 27.58], [-4.85, 4.21, 25.89], [-8.43, 1.49, 25.63], [-7.42, 4.22, 25.54], [-11.19, 1.32, 36.15], [-13.03, 6.82, 36.36], [-13.86, 1.52, 36.18], [-15.44, 0.21, 34.5], [-11.87, 3.1, 34.45], [-12.76, 0.06, 34.51], [-11.23, 1.3, 32.68], [-12.84, 7.01, 32.72], [-13.89, 1.48, 32.71], [-15.43, 0.22, 30.97], [-11.87, 3.12, 30.97], [-12.76, 0.04, 30.97], [-11.2, 1.34, 29.24], [-12.91, 6.98, 29.17], [-13.88, 1.5, 29.24], [-15.47, 0.22, 27.37], [-11.81, 3.14, 27.46], [-12.74, 0.11, 27.52], [-11.26, 1.42, 25.65], [-12.78, 7.8, 25.07], [-13.84, 1.5, 25.83], [-7.05, 7.04, 36.15], [-10.8, 3.96, 36.36], [-9.72, 7.23, 36.18], [-11.3, 5.92, 34.5], [-9.64, 0.25, 34.45], [-8.62, 5.77, 34.51], [-7.09, 7.02, 32.68], [-10.61, 4.15, 32.72], [-9.75, 7.2, 32.71], [-11.28, 5.94, 30.97], [-9.64, 0.26, 30.97], [-8.62, 5.76, 30.97], [-7.07, 7.08, 29.19], [-10.63, 4.17, 29.24], [-9.7, 7.2, 29.18], [-11.27, 5.96, 27.49], [-9.63, 0.39, 27.38], [-8.63, 5.81, 27.26], [-6.96, 7.2, 25.67], [-10.74, 4.21, 25.68], [-9.98, 7.36, 25.75], [-13.42, 4.18, 36.15], [0.03, 1.1, 36.36], [-16.09, 4.38, 36.18], [-0.47, 3.06, 34.5], [-14.1, 5.96, 34.45], [-14.99, 2.91, 34.51], [-13.46, 4.16, 32.68], [0.22, 1.29, 32.72], [-16.12, 4.34, 32.71], [-0.46, 3.08, 30.97], [-14.1, 5.98, 30.97], [-14.99, 2.9, 30.97], [-13.45, 4.18, 29.21], [0.18, 1.24, 29.18], [-16.1, 4.32, 29.21], [-0.5, 2.98, 27.4], [-13.92, 6.07, 27.24], [-15.01, 2.88, 27.46], [-13.42, 4.03, 25.71], [-0.24, 1.27, 25.34], [-16.08, 4.26, 25.82], [1.55, 7.04, 36.15], [-2.2, 3.96, 36.36], [-1.12, 7.23, 36.18], [-2.7, 5.92, 34.5], [-1.04, 0.25, 34.45], [-0.02, 5.77, 34.51], [1.51, 7.02, 32.68], [-2.01, 4.15, 32.72], [-1.15, 7.2, 32.71], [-2.69, 5.94, 30.97], [-1.04, 0.26, 30.97], [-0.02, 5.76, 30.97], [1.54, 6.99, 29.16], [-2.05, 4.06, 29.17], [-1.16, 7.17, 29.15], [-2.71, 5.8, 27.43], [-1.01, 0.23, 27.4], [-0.03, 5.68, 27.42], [1.51, 6.96, 25.65], [-2.09, 3.79, 25.5], [-1.09, 7.01, 25.77]], "largest_force_eV_per_A": 0.058}, "notes_on_the_results": {"warnings": ["The Fermi level has reached r²SCAN's own conduction band, whose carriers hold it back, so the barriers are less sure. The edges are read just behind the relaxed atoms.", "A negative barrier's size isn't reliable, since the edges were corrected after the charge had settled, and the k-mesh misses the band's extremum. It means that there is little or no barrier, and that the other is about the gap."]}, "run_times": ["structure search with the learned potential PET-MAD and D3 (357 atoms): 737 s on 16 vCPUs (Intel Xeon).", "r²SCAN+rVV10 potentials and edges of a bulk crystal in our DFT code (7 atoms): 7 s on 16 vCPUs (AMD EPYC).", "HSE06 band edges of a bulk crystal in our DFT code (7 atoms): 10 s on 16 vCPUs (AMD EPYC).", "r²SCAN+rVV10 relaxation of a slab in our DFT code, 3 runs (126 to 357 atoms): 132 to 2,109 s each on 16 vCPUs (AMD EPYC).", "r²SCAN+rVV10 single point of a slab in our DFT code (357 atoms): 386 s on 60 vCPUs (AMD EPYC).", "r²SCAN+rVV10 single point of a slab in our DFT code, 2 runs (126 to 231 atoms): 129 to 447 s each on 16 vCPUs (AMD EPYC, Intel Xeon)."]}